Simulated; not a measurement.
{"formula": "AuGaS2", "space_group": "Fdd2", "property": "orbital make-up of the electronic states", "method": {"name": "r²SCAN, with Löwdin's projections of the states", "program": "our DFT code", "known_error": "In our tests on 61 crystals, our DFT code and VASP agreed within 0.05 eV on a centre and 1 point on a share nine times in ten, but another choice of orbitals often changes a share by 10 to 60% of itself, and typically moves a centre by 0.1 eV, or by 0.3 for an early metal's d and 0.7 for a metal's p."}, "notes": ["Our DFT code projects the states on free atoms' orbitals, made orthogonal by Löwdin's method, and our own script averages over energy, so counts and shares are approximate.", "A shell's centre is the mean energy of the middle 80% of its filled states, over all its element's atoms, and its marks are the means around their 10% and 90% points. Its count includes its share of the bonds, so a formally empty shell has one too.", "Energies are from the valence-band top, and states are counted down to −12 eV, or −17 for Ga 4s, Ga 4p and S 3p. A shell may have gaps between its marks, so its centre is a mean and needn't be a level. Weight in a distant band can pull a mark far out, and the centre too.", "The shares of the highest filled and the lowest empty state are means over any states that are degenerate with them. Those within 0.3 eV can differ, since a flatter band nearby can outweigh that state.", "The rest of the states lies in shells that aren't named, such as most elements' outer s, or in no orbital, as between the atoms. Most metals' empty p shells aren't projected on, so their neighbours' counts and shares take in part of that weight.", "These states are calculated without spin–orbit coupling, which would split Au 5d.", "The remaining notes are on the crystal's structure and ground state.", "The gap in r²SCAN is typically 20 to 30% too narrow, by our tests."], "caution": "The crystal's structure or ground state is in some doubt; see the notes after the results.", "values": {"filled_shells": {"Au 5d": {"electrons_per_atom": 9.6, "centre_eV": -2.6, "lower_mark_eV": -4.6, "upper_mark_eV": -0.9}, "Ga 4s": {"electrons_per_atom": 1.0, "centre_eV": -7.73, "lower_mark_eV": -13.8, "upper_mark_eV": -3.1}, "Ga 4p": {"electrons_per_atom": 1.7, "centre_eV": null, "lower_mark_eV": null, "upper_mark_eV": -1.5}, "S 3p": {"electrons_per_atom": 4.6, "centre_eV": -3.15, "lower_mark_eV": -6.2, "upper_mark_eV": -0.6}}, "shares_within_0.3_eV_of_the_valence_band_top_percent": {"S 3p": 56, "Au 5d": 29, "Ga 4p": 2, "Ga 4s": 1, "the rest": 12}, "shares_within_0.3_eV_of_the_conduction_band_bottom_percent": {"Ga 4s": 29, "S 3p": 23, "Au 5d": 11, "Ga 4p": 3, "the rest": 34}, "shares_of_the_highest_filled_state_percent": {"S 3p": 57, "Au 5d": 28, "Ga 4p": 1, "the rest": 13}, "shares_of_the_lowest_empty_state_percent": {"Ga 4s": 28, "S 3p": 20, "Au 5d": 13, "Ga 4p": 3, "the rest": 36}}, "structure": {"cell": {"a": 7.906, "b": 8.133, "c": 10.974}, "sites": [["Au", "8a", 0, 0, 0], ["Ga", "8a", 0, 0, 0.4089], ["S", "16b", 0.0335, 0.2607, 0.8029]], "relaxed_in": "r²SCAN", "starting_structure": "a guess, made by putting other elements into another crystal's structure, and relaxing or resizing it with learned potentials"}, "ground_state": {"method": "r²SCAN", "program": "our DFT code", "energy_above_hull_meV_per_atom": 81, "magnetic_order": "none"}, "notes_on_the_results": {"notes": ["Part of Ga 4p lies far down, among the s bands, which pull its lower mark down to −13.3 eV, and can pull its centre too, which comes out at −6.29 eV, so neither is given as a value.", "The remaining notes are on the crystal's structure and ground state.", "Another structure of this formula, one built by analogy with a form of AgGaS₂, in space group Cc, lies 46 meV per atom below the crystal."]}, "run_times": {"this_property": ["Our DFT code, r²SCAN single point with density of states (8 atoms, 5×5×5 k-mesh, 11×11×11 k-mesh for the density of states): 25 s on 16 vCPUs (Intel Xeon)."]}}